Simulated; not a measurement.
{"material": "Pnma SrCaSn(100) on P6₃/mmc CaIn₂P₂(0001)", "family": "junctions of semiconductors and insulators", "design": {"substrate": "CaIn2P2", "film": "SrCaSn", "fit": 1}, "method": "One abrupt interface between two stoichiometric slabs in vacuum, at 0 K, with the film strained to the substrate. Indices are on the axes of each space group's standard setting. Each crystal was relaxed beforehand in r²SCAN+rVV10 in VASP. The learned potential PET-MAD ranked its faces and endings, and with D3 chose the arrangement, and but for magnetic metals and some other magnets set the film's thinning and inner displacements and each slab's far face, which DFT holds as they are. r²SCAN+rVV10 in our DFT code (PAW, 480 eV, dipole correction) relaxed up to 6 Å on each side of the interface, and the same atoms of each slab alone, for up to three pairs of endings. The values are those of the pair with the highest work of separation less the cost of its two cuts, which is the potential's less what the bare slabs gain in DFT. Band edges are those of the unstrained bulk crystals in HSE06, plus any spin–orbit shift from r²SCAN in VASP, lined up by the atoms' potentials in each slab's middle, and followed to the interface along any field there.", "check_against_measurements": {"summary": "The valence offsets were compared with published measurements on 103 pairs, whatever face was measured, and the conduction offsets on 40, many of them derived from measured gaps. They were 0.91 and 0.93 eV off (root mean square). Half of the valence offsets were within 0.38 eV, but 19 missed by over 1 eV, and the worst by 3.9 eV. Sorted afterwards, those with a face that is said to be made neutral by a partly filled plane, or with a warning of a field, did no better than predicting no change, and those with a gap of over 6 eV were about 1.2 eV off. The work and the dipole are unchecked. About a fifth of the library was added after this comparison: most of its magnets, ordered alloys and semimetals, every crystal of over 24 atoms, and those with Pr, Nd or a noble gas.", "properties": {"valence offset": {"bar": "missed, with a mean error in a change of 0.92 eV, against a bar of 0.35 and 1.76 for predicting no change", "least_change_taken_as_resolved": "0.95 eV"}, "conduction offset": {"bar": "missed, with a mean error in a change of 0.70 eV, against a bar of 0.35 and 1.42 for predicting no change", "least_change_taken_as_resolved": "0.95 eV"}}}, "warnings": ["Nothing tests how far the two crystals would react in time, or whether this interface could be grown. Other faces, endings or oxygen contents can give very different values."], "caution": "Some of these results are doubtful; see the notes after them.", "substrate": {"formula": "CaIn2P2", "space_group": "P6_3/mmc", "lattice_lengths_A": [4.036, 4.036, 17.422], "face": "(0001)", "cells_in_the_ending": 1, "outer_planes_before_relaxing": "In, P at 1.2 Å, Ca at 3.0 Å", "on_the_relaxed_bare_face": "each element's outermost atom lies at a depth of 0.0 Å for In, 1.6 Å for P and 3.5 Å for Ca", "hse06_gap_eV": 1.14, "r2scan_rvv10_gap_without_spin_orbit_coupling_eV": 0.86, "spin_orbit_coupling_included": true, "bare_ionisation_energy_eV": 4.45, "bare_electron_affinity_eV": 3.31}, "film": {"formula": "SrCaSn", "space_group": "Pnma", "lattice_lengths_A": [8.417, 5.141, 9.607], "face": "(100)", "cells_in_the_ending": 1, "outer_planes_before_relaxing": "Sr, Ca at 1.1 Å, Sn₂ at 1.9 Å, Ca at 2.8 Å", "on_the_relaxed_bare_face": "each element's outermost atom lies at a depth of 0.0 Å for Sr, 0.7 Å for Ca and 1.2 Å for Sn", "note": "The lattice lengths are the unstrained crystal's, and the bare levels the strained film's.", "hse06_gap_eV": 0.62, "r2scan_rvv10_gap_without_spin_orbit_coupling_eV": 0.57, "spin_orbit_coupling_included": true, "bare_ionisation_energy_eV": 2.41, "bare_electron_affinity_eV": 1.79}, "fit": "2 cells of SrCaSn(100) on 7 of CaIn₂P₂(0001), with [011] along [5-4-10], in 98.7 Å² and 177 atoms; the film is strained by +3.8% and −3.8% in the plane and +0.2% along its normal", "values": {"valence_offset_eV": -0.36, "conduction_offset_eV": -0.88, "work_of_separation_J_per_m2": 1.29, "shortest_distance_across_A": 2.81, "interface_dipole_eV": -2.39, "alignment": "staggered (type II), with the lower conduction edge in SrCaSn and the higher valence edge in CaIn₂P₂"}, "standard_errors": {"valence_offset_eV": 0.2, "conduction_offset_eV": 0.2, "interface_dipole_eV": 0.2}, "definitions": {"valence_offset_eV": "The film's valence edge less the substrate's.", "conduction_offset_eV": "The film's conduction edge less the substrate's.", "work_of_separation_J_per_m2": "The energy to part the interface into two relaxed slabs, with the film still strained.", "shortest_distance_across_A": "The shortest distance between an atom of the substrate and one of the film.", "interface_dipole_eV": "How far joining raises the film's levels against the substrate's, from where a common vacuum level puts them.", "standard_errors": "Rough allowances for tied endings, a field in a slab, charge in r²SCAN's bands or a semimetal's gap on the k-mesh. They aren't statistical, and leave out the method's own error."}, "search": ["the learned potential PET-MAD, with D3's dispersion, relaxed 32 placings, and has a work of separation of 1.30 J/m² for this one", "CaIn₂P₂ ends, before relaxing and in one cell of its face, in In, P at 1.2 Å, Ca at 3.0 Å", "SrCaSn ends, before relaxing and in one cell of its face, in Sr, Ca at 1.1 Å, Sn₂ at 1.9 Å, Ca at 2.8 Å"], "other_endings": [], "bonding": "shortest distance across 2.81 Å (Sn–In, the film's atom first); contacts within 1.17 times their covalent radii and 0.7 Å of both atoms' shortest: Sn–In 3.0 per nm² at 2.81–3.17 Å, Sr–P 3.0 per nm² at 2.92–3.33 Å, Sr–In 6.1 per nm² at 3.01–3.60 Å, Ca–P 1.0 per nm² at 3.07 Å, Ca–In 8.1 per nm² at 3.11–3.68 Å", "structure": {"cell_A": [[-2.018, 10.485, 0.0], [-8.071, -6.99, 0.0], [0.0, 0.0, 64.0]], "symbols": "In P Ca P In In P Ca P In In P Ca P In In P Ca P In In P Ca P In In P Ca P In In P Ca P In In P Ca P In In P Ca P In In P Ca P In In P Ca P In In P Ca P In In P Ca P In In P Ca P In In P Ca P In In P Ca P In In P Ca P In In P Ca P In In P Ca P In In P Ca P In In P Ca P In Sr Ca Sn Sn Ca Sr Sr Ca Sn Sn Ca Sr Sr Ca Sn Sn Ca Sr Sr Ca Sn Sn Ca Sr Sr Ca Sn Sn Ca Sr Sr Ca Sn Sn Ca Sr Sr Ca Sn Sn Ca Sr Sr Ca Sn Sn Ca Sr Sr Ca Sn Sn Ca Sr Sr Ca Sn Sn Ca Sr Sr Ca Sn Sn Ca Sr Sr Ca Sn Sn Ca Sr", "substrate_atoms": 105, "positions_from_the_learned_potential_A": [[-4.04, -2.33, 7.45], [-6.05, -1.16, 8.71], [-6.05, -3.49, 10.44], [-4.04, -2.33, 12.25], [-6.05, -1.16, 13.43], [-6.05, -1.16, 16.21], [-4.04, -2.33, 17.39], [-6.05, -3.49, 19.18], [-6.05, -1.16, 20.96], [-4.04, -2.33, 22.14], [-4.04, -2.33, 24.92], [-6.05, -1.16, 26.1], [-6.03, -3.47, 27.96], [-4.06, -2.32, 30.16], [-6.29, -3.03, 31.5], [-6.05, 1.16, 7.45], [-8.07, 2.33, 8.71], [-8.07, 0.0, 10.44], [-6.05, 1.16, 12.25], [-8.07, 2.33, 13.43], [-8.07, 2.33, 16.21], [-6.05, 1.16, 17.39], [-8.07, 0.0, 19.18], [-8.07, 2.33, 20.96], [-6.05, 1.16, 22.14], [-6.05, 1.16, 24.92], [-8.07, 2.33, 26.1], [-8.08, 0.01, 27.98], [-6.05, 1.25, 29.52], [-7.94, 2.24, 30.94], [-2.02, 1.16, 7.45], [-4.03, 2.33, 8.71], [-4.03, 0.0, 10.44], [-2.02, 1.16, 12.25], [-4.04, 2.33, 13.43], [-4.04, 2.33, 16.21], [-2.02, 1.16, 17.39], [-4.04, 0.0, 19.18], [-4.04, 2.33, 20.96], [-2.02, 1.16, 22.14], [-2.02, 1.16, 24.92], [-4.04, 2.33, 26.1], [-4.12, -0.05, 27.94], [-2.13, 1.21, 29.46], [-4.15, 2.52, 30.8], [-4.04, 4.66, 7.45], [-6.05, 5.83, 8.71], [-6.05, 3.5, 10.44], [-4.04, 4.66, 12.25], [-6.05, 5.82, 13.43], [-6.05, 5.82, 16.21], [-4.04, 4.66, 17.39], [-6.05, 3.49, 19.18], [-6.05, 5.82, 20.96], [-4.04, 4.66, 22.14], [-4.04, 4.66, 24.92], [-6.05, 5.82, 26.1], [-5.94, 3.48, 27.76], [-3.98, 4.77, 29.58], [-6.09, 5.32, 31.05], [-8.07, 4.66, 7.45], [-8.07, -4.66, 8.71], [-8.07, -6.99, 10.44], [-8.07, 4.66, 12.25], [-8.07, -4.66, 13.43], [-8.07, -4.66, 16.21], [-8.07, 4.66, 17.39], [0.0, 0.0, 19.18], [-8.07, -4.66, 20.96], [-8.07, 4.66, 22.14], [-8.07, 4.66, 24.92], [-8.07, -4.66, 26.1], [-2.05, 10.44, 27.75], [-7.96, 4.41, 29.34], [-7.95, -5.09, 30.42], [-8.07, -2.33, 7.45], [-2.02, 5.83, 8.71], [-2.02, 3.5, 10.44], [-8.07, -2.33, 12.25], [-2.02, 5.82, 13.43], [-2.02, 5.82, 16.21], [-8.07, -2.33, 17.39], [-2.02, 3.49, 19.18], [-2.02, 5.82, 20.96], [-8.07, -2.33, 22.14], [-8.07, -2.33, 24.92], [-2.02, 5.82, 26.1], [-2.0, 3.55, 27.89], [-8.21, -2.24, 29.92], [-2.34, 6.13, 31.14], [-2.02, 8.15, 7.45], [-2.02, -1.16, 8.71], [-4.03, 6.99, 10.44], [-2.02, 8.15, 12.25], [-2.02, -1.16, 13.43], [-2.02, -1.16, 16.21], [-2.02, 8.15, 17.39], [-4.04, 6.99, 19.18], [-2.02, -1.16, 20.96], [-2.02, 8.15, 22.14], [-2.02, 8.15, 24.92], [-2.02, -1.16, 26.1], [-4.09, 7.06, 27.98], [-2.1, 8.33, 29.89], [-1.93, -0.74, 31.11], [-5.87, 4.54, 56.55], [-6.36, -3.05, 55.83], [-9.12, 4.23, 55.32], [-8.17, -0.95, 54.58], [-7.14, 1.94, 54.06], [-0.79, 2.76, 53.01], [-6.61, 5.41, 52.65], [-8.3, -0.8, 51.46], [-7.35, 2.18, 50.85], [-6.34, -3.06, 50.53], [-7.29, -6.05, 49.85], [-1.58, 3.67, 48.73], [-5.83, 4.5, 48.42], [-6.17, -3.26, 47.31], [-9.14, 4.24, 46.62], [-8.13, -1.01, 46.31], [-7.18, 1.98, 45.63], [-0.79, 2.75, 44.51], [-6.62, 5.42, 44.21], [-8.3, -0.8, 43.09], [-7.35, 2.18, 42.41], [-6.34, -3.06, 42.09], [-7.29, -6.05, 41.41], [-1.58, 3.67, 40.3], [-5.83, 4.5, 39.99], [-6.17, -3.26, 38.87], [-9.14, 4.24, 38.19], [-8.13, -1.01, 37.88], [-7.2, 1.96, 37.2], [-0.92, 2.7, 36.19], [-6.48, 5.32, 35.99], [-8.36, -0.77, 34.7], [-7.42, 2.05, 34.0], [-6.36, -3.03, 34.31], [-6.95, -5.98, 33.25], [-1.56, 3.34, 32.43], [-1.84, 8.04, 56.55], [-2.32, 0.45, 55.83], [-5.09, 7.72, 55.32], [-4.13, 2.55, 54.58], [-3.1, 5.43, 54.06], [-4.83, -0.73, 53.01], [-2.58, 8.91, 52.65], [-4.26, 2.7, 51.46], [-3.31, 5.68, 50.85], [-2.31, 0.43, 50.53], [-3.25, -2.55, 49.85], [-5.61, 0.17, 48.73], [-1.8, 7.99, 48.42], [-2.14, 0.23, 47.31], [-5.1, 7.73, 46.62], [-4.1, 2.49, 46.31], [-3.15, 5.48, 45.63], [-4.82, -0.75, 44.51], [-2.59, 8.91, 44.21], [-4.26, 2.69, 43.09], [-3.31, 5.68, 42.41], [-2.31, 0.43, 42.09], [-3.25, -2.55, 41.41], [-5.61, 0.17, 40.3], [-1.8, 7.99, 39.99], [-2.14, 0.23, 38.87], [-5.1, 7.73, 38.19], [-4.1, 2.49, 37.88], [-3.1, 5.47, 37.28], [-4.77, -0.66, 36.15], [-2.56, 8.8, 35.83], [-4.42, 2.73, 34.3], [-3.24, 5.65, 34.12], [-2.31, 0.25, 33.86], [-3.36, -2.87, 33.08], [-5.46, -0.04, 32.06]], "relaxed_positions_A": [[-4.04, -2.33, 7.45], [-6.05, -1.16, 8.71], [-6.05, -3.49, 10.44], [-4.04, -2.33, 12.25], [-6.05, -1.16, 13.43], [-6.05, -1.16, 16.21], [-4.04, -2.33, 17.39], [-6.05, -3.49, 19.18], [-6.05, -1.16, 20.96], [-4.04, -2.33, 22.14], [-4.04, -2.33, 24.92], [-6.05, -1.16, 26.1], [-6.02, -3.47, 27.91], [-4.05, -2.31, 30.17], [-6.27, -3.07, 31.51], [-6.05, 1.16, 7.45], [-8.07, 2.33, 8.71], [-8.07, 0.0, 10.44], [-6.05, 1.16, 12.25], [-8.07, 2.33, 13.43], [-8.07, 2.33, 16.21], [-6.05, 1.16, 17.39], [-8.07, 0.0, 19.18], [-8.07, 2.33, 20.96], [-6.05, 1.16, 22.14], [-6.05, 1.16, 24.92], [-8.07, 2.33, 26.1], [-8.08, 0.02, 27.95], [-6.06, 1.24, 29.55], [-7.96, 2.26, 30.93], [-2.02, 1.16, 7.45], [-4.03, 2.33, 8.71], [-4.03, 0.0, 10.44], [-2.02, 1.16, 12.25], [-4.04, 2.33, 13.43], [-4.04, 2.33, 16.21], [-2.02, 1.16, 17.39], [-4.04, 0.0, 19.18], [-4.04, 2.33, 20.96], [-2.02, 1.16, 22.14], [-2.02, 1.16, 24.92], [-4.04, 2.33, 26.1], [-4.12, -0.04, 27.92], [-2.16, 1.22, 29.49], [-4.19, 2.54, 30.84], [-4.04, 4.66, 7.45], [-6.05, 5.83, 8.71], [-6.05, 3.5, 10.44], [-4.04, 4.66, 12.25], [-6.05, 5.82, 13.43], [-6.05, 5.82, 16.21], [-4.04, 4.66, 17.39], [-6.05, 3.49, 19.18], [-6.05, 5.82, 20.96], [-4.04, 4.66, 22.14], [-4.04, 4.66, 24.92], [-6.05, 5.82, 26.1], [-5.97, 3.48, 27.78], [-3.96, 4.78, 29.58], [-6.04, 5.35, 31.05], [-8.07, 4.66, 7.45], [-8.07, -4.66, 8.71], [-8.07, -6.99, 10.44], [-8.07, 4.66, 12.25], [-8.07, -4.66, 13.43], [-8.07, -4.66, 16.21], [-8.07, 4.66, 17.39], [0.0, 0.0, 19.18], [-8.07, -4.66, 20.96], [-8.07, 4.66, 22.14], [-8.07, 4.66, 24.92], [-8.07, -4.66, 26.1], [-2.04, 10.45, 27.75], [-7.97, 4.47, 29.38], [-8.01, -4.99, 30.35], [-8.07, -2.33, 7.45], [-2.02, 5.83, 8.71], [-2.02, 3.5, 10.44], [-8.07, -2.33, 12.25], [-2.02, 5.82, 13.43], [-2.02, 5.82, 16.21], [-8.07, -2.33, 17.39], [-2.02, 3.49, 19.18], [-2.02, 5.82, 20.96], [-8.07, -2.33, 22.14], [-8.07, -2.33, 24.92], [-2.02, 5.82, 26.1], [-2.0, 3.54, 27.87], [-8.12, -2.29, 29.82], [-2.22, 6.13, 31.11], [-2.02, 8.15, 7.45], [-2.02, -1.16, 8.71], [-4.03, 6.99, 10.44], [-2.02, 8.15, 12.25], [-2.02, -1.16, 13.43], [-2.02, -1.16, 16.21], [-2.02, 8.15, 17.39], [-4.04, 6.99, 19.18], [-2.02, -1.16, 20.96], [-2.02, 8.15, 22.14], [-2.02, 8.15, 24.92], [-2.02, -1.16, 26.1], [-4.08, 7.05, 27.96], [-2.09, 8.34, 29.84], [-1.95, -0.78, 31.08], [-5.88, 4.5, 56.66], [-6.36, -3.1, 55.95], [-9.13, 4.18, 55.43], [-8.17, -0.99, 54.69], [-7.14, 1.89, 54.18], [-0.79, 2.72, 53.12], [-6.62, 5.37, 52.76], [-8.3, -0.85, 51.57], [-7.35, 2.14, 50.96], [-6.34, -3.11, 50.64], [-7.29, -6.09, 49.96], [-1.58, 3.62, 48.85], [-5.84, 4.45, 48.54], [-6.18, -3.31, 47.42], [-9.14, 4.19, 46.74], [-8.14, -1.05, 46.43], [-7.19, 1.93, 45.75], [-0.79, 2.7, 44.63], [-6.63, 5.37, 44.32], [-8.3, -0.85, 43.2], [-7.35, 2.14, 42.52], [-6.34, -3.11, 42.2], [-7.29, -6.09, 41.53], [-1.58, 3.62, 40.41], [-5.84, 4.45, 40.1], [-6.18, -3.31, 38.98], [-9.14, 4.19, 38.3], [-8.14, -1.05, 37.99], [-7.2, 1.92, 37.26], [-0.9, 2.68, 36.25], [-6.49, 5.31, 36.03], [-8.4, -0.8, 34.76], [-7.43, 2.02, 34.05], [-6.36, -3.03, 34.31], [-6.93, -5.99, 33.14], [-1.59, 3.37, 32.46], [-1.84, 7.99, 56.66], [-2.33, 0.4, 55.95], [-5.09, 7.68, 55.43], [-4.14, 2.5, 54.69], [-3.11, 5.39, 54.18], [-4.83, -0.78, 53.12], [-2.58, 8.86, 52.76], [-4.27, 2.65, 51.57], [-3.32, 5.63, 50.96], [-2.31, 0.39, 50.64], [-3.26, -2.6, 49.96], [-5.62, 0.13, 48.85], [-1.8, 7.95, 48.54], [-2.14, 0.19, 47.42], [-5.11, 7.68, 46.74], [-4.1, 2.44, 46.43], [-3.15, 5.43, 45.75], [-4.83, -0.79, 44.63], [-2.59, 8.86, 44.32], [-4.27, 2.64, 43.2], [-3.32, 5.63, 42.52], [-2.31, 0.39, 42.2], [-3.26, -2.6, 41.53], [-5.62, 0.13, 40.41], [-1.8, 7.95, 40.1], [-2.14, 0.19, 38.98], [-5.11, 7.68, 38.3], [-4.1, 2.44, 37.99], [-3.12, 5.43, 37.4], [-4.77, -0.71, 36.22], [-2.57, 8.76, 35.89], [-4.42, 2.69, 34.36], [-3.3, 5.57, 34.32], [-2.28, 0.22, 33.86], [-3.31, -2.9, 33.1], [-5.46, -0.07, 32.09]], "largest_force_eV_per_A": 0.043}, "notes_on_the_results": {"warnings": ["The slab of CaIn₂P₂ carries a field, by which its levels are put 0.27 eV lower at the interface than in its middle. The values are less sure for that.", "Alone, the slab of CaIn₂P₂ has states deep in its gap, as a face that isn't fully reconstructed does. Its bare levels, the dipole and the work may therefore be far from a real surface's, and so may the line-up where the crystals hardly bond.", "In r²SCAN's narrower gaps the two crystals' bands overlap, so charge that passes between them may make the offsets too small.", "The joined cell has rearranged, moving an atom of In in CaIn₂P₂ by 2.0 Å, and another search could end elsewhere."]}, "run_times": ["structure search with the learned potential PET-MAD and D3 (177 atoms): 294 s on 16 vCPUs (AMD EPYC).", "r²SCAN+rVV10 potentials and edges of a bulk crystal in our DFT code, 2 runs (10 to 12 atoms): 11 to 14 s each on 16 vCPUs (AMD EPYC, Intel Xeon).", "HSE06 band edges of a bulk crystal in our DFT code, 2 runs (10 to 12 atoms): 13 to 14 s each on 16 vCPUs (AMD EPYC, Intel Xeon).", "r²SCAN+rVV10 relaxation of a slab in our DFT code, 3 runs (72 to 177 atoms): 88 to 902 s each on 16 vCPUs (Intel Xeon).", "r²SCAN+rVV10 single point of a slab in our DFT code, 3 runs (72 to 177 atoms): 66 to 293 s each on 16 vCPUs (Intel Xeon)."]}